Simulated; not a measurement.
{"material": "Pnnm CuSe₂(101) on P-4m2 CdZnTe₂(001) [zincblende (100)]", "family": "metals on semiconductors and insulators", "design": {"substrate": "CdZnTe2", "film": "CuSe2", "fit": 1}, "method": "One abrupt interface between two stoichiometric slabs in vacuum, at 0 K, with the film strained to the substrate. Indices are on the axes of each space group's standard setting. Each crystal was relaxed beforehand in r²SCAN+rVV10 in VASP. The learned potential PET-MAD ranked its faces and endings, and with D3 chose the arrangement, and but for magnetic metals and some other magnets set the film's thinning and inner displacements and each slab's far face, which DFT holds as they are. r²SCAN+rVV10 in our DFT code (PAW, 480 eV, dipole correction) relaxed up to 6 Å on each side of the interface, and the same atoms of each slab alone, for up to three pairs of endings. The values are those of the pair with the highest work of separation less the cost of its two cuts, which is the potential's less what the bare slabs gain in DFT. Band edges are those of the unstrained bulk crystals in HSE06, plus any spin–orbit shift from r²SCAN in VASP, lined up by the atoms' potentials in each slab's middle, and followed to the interface along any field there.", "check_against_measurements": {"summary": "The barriers were compared with published measurements on 249 pairs, whatever face was measured and with a pair's two barriers related by its measured gap, and were 0.45 eV off for electrons and 0.53 for holes (root mean square), with the largest misses on wide gaps. Their differences between two substrates under one metal beat predicting none, though for electrons only narrowly without the gaps of over 5 eV, but those between two metals on one substrate didn't: they were 0.44 eV off against 0.38, though 70% of those measured at 0.2 eV or more had the right sign. The works were compared with those of 62 pairs, mostly from liquid drops on ceramics or glass and then raised by 28% (the median by which the solid metals' calculated surface energies exceed their liquids' measured surface tensions), and were 0.76 J/m² too high on average, most of all on nitrides, SiC and diamond, and their differences were worse than predicting none (1.04 against 0.54 J/m²). The dipole is unchecked. Where two metals' barriers were calculated to differ by 0.65 eV or more, the measured difference was typically a third of that, so a ranking of metals is the calculation's, and may not hold in real contacts. The 25 electron barriers that were calculated at 0.6 eV or less, with 1.5 eV or more for holes, were 0.5 eV too low on average. About a fifth of the library was added after this comparison: most of its magnets, ordered alloys and semimetals, every crystal of over 24 atoms, and those with Pr, Nd or a noble gas. Eleven electron barriers with those metals, seven of them Cr's, were then 0.77 eV off, or 0.43 without Cr on BN, which was 2.2 eV too low. Three more were stopped unfinished.", "properties": {"electron barrier": {"bar": "missed, with an error in a change of substrate of 0.63 eV, against a bar of 0.40 and 1.31 for predicting no change", "least_change_taken_as_resolved": "0.65 eV"}, "hole barrier": {"bar": "missed, with an error in a change of substrate of 0.80 eV, against a bar of 0.40 and 1.71 for predicting no change", "least_change_taken_as_resolved": "0.8 eV"}}, "failed": {"a barrier's change between two metals on one substrate": "an error of 0.44 eV, against a bar of 0.40 and 0.38 for predicting no change", "work of separation": "an error in a change of 1.04 J/m², against a bar of 0.45 and 0.54 for predicting no change"}}, "warnings": ["Under this face, CdZnTe₂'s ordered cell has planes with unlike shares of Cd and Zn, where a random alloy's are alike. So its bare levels and the values belong to this ordering and ending, and needn't be the alloy's.", "CdZnTe₂ is a small ordered cell, which stands for a crystal whose mixed atoms are usually disordered. Its gap and band edges may differ from a random one's by a few tenths of an eV.", "Nothing tests how far the two crystals would react in time, or whether this interface could be grown. Other faces, endings or oxygen contents can give very different values."], "caution": "Some of these results are doubtful; see the notes after them.", "substrate": {"formula": "CdZnTe2", "space_group": "P-4m2", "lattice_lengths_A": [4.431, 4.431, 6.381], "face": "(001)", "cells_in_the_ending": 2, "outer_planes_before_relaxing": "Zn, Te₂ at 1.5 Å", "on_the_relaxed_bare_face": "each element's outermost atom lies at a depth of 0.0 Å for Te, 0.0 Å for Zn and 1.8 Å for Cd", "hse06_gap_eV": 1.53, "r2scan_rvv10_gap_without_spin_orbit_coupling_eV": 1.36, "spin_orbit_coupling_included": true, "bare_ionisation_energy_eV": 5.2, "bare_electron_affinity_eV": 3.67}, "film": {"formula": "CuSe2", "space_group": "Pnnm", "lattice_lengths_A": [5.006, 6.195, 3.737], "face": "(101)", "cells_in_the_ending": 1, "outer_planes_before_relaxing": "Se₂, Cu₂ at 0.6 Å, Se₂ at 1.1 Å, Se₂ at 3.0 Å", "on_the_relaxed_bare_face": "each element's outermost atom lies at a depth of 0.0 Å for Se and 0.7 Å for Cu", "note": "The lattice lengths are the unstrained crystal's, and the bare levels the strained film's.", "bare_work_function_eV": 5.23}, "fit": "1 cell of CuSe₂(101) on 2 of CdZnTe₂(001), with [10-1] along [110], in 39.3 Å² and 56 atoms; the film is strained by +1.1% and +0.3% in the plane and −0.7% along its normal", "values": {"electron_barrier_eV": 1.47, "hole_barrier_eV": 0.06, "work_of_separation_J_per_m2": 0.48, "shortest_distance_across_A": 2.55, "interface_dipole_eV": 0.1}, "standard_errors": {}, "definitions": {"electron_barrier_eV": "The substrate's conduction edge less the Fermi level.", "hole_barrier_eV": "The Fermi level less the substrate's valence edge.", "work_of_separation_J_per_m2": "The energy to part the interface into two relaxed slabs, with the film still strained.", "shortest_distance_across_A": "The shortest distance between an atom of the substrate and one of the film.", "interface_dipole_eV": "How far joining raises the film's levels against the substrate's, from where a common vacuum level puts them."}, "search": ["the learned potential PET-MAD, with D3's dispersion, relaxed 32 placings, and has a work of separation of 0.52 J/m² for this one", "CdZnTe₂(001) is made neutral by a partly filled outer plane, and ends, before relaxing and in 2 cells of its face, in Zn, Te₂ at 1.5 Å", "CuSe₂ ends, before relaxing and in one cell of its face, in Se₂, Cu₂ at 0.6 Å, Se₂ at 1.1 Å, Se₂ at 3.0 Å", "CdZnTe₂'s indices are on its ordered cell's axes, and its (001) is the (100) face of its parent zincblende"], "other_endings": [], "bonding": "shortest distance across 2.55 Å (Se–Zn, the film's atom first); contacts within 1.17 times their covalent radii and 0.7 Å of both atoms' shortest: Se–Zn 2.5 per nm² at 2.55 Å, Cu–Zn 2.5 per nm² at 2.88 Å, Cu–Te 2.5 per nm² at 2.92 Å", "structure": {"cell_A": [[4.431, 4.431, 0.0], [-4.431, 4.431, 0.0], [0.0, 0.0, 50.4]], "symbols": "Zn Te Te Cd Cd Te Te Zn Zn Te Te Cd Cd Te Te Zn Zn Te Te Cd Cd Te Te Zn Zn Te Te Cd Cd Te Te Zn Se Se Cu Cu Se Se Se Se Cu Cu Se Se Se Se Cu Cu Se Se Se Se Cu Cu Se Se", "substrate_atoms": 32, "positions_from_the_learned_potential_A": [[2.22, 2.22, 7.6], [2.22, 4.67, 7.6], [-2.21, 4.21, 7.6], [-4.42, 4.43, 9.38], [0.01, 4.43, 9.39], [-0.01, 6.64, 11.13], [0.01, 2.21, 11.13], [2.22, 2.22, 12.58], [2.22, 6.65, 12.58], [2.22, 4.43, 14.04], [-2.22, 4.43, 14.04], [0.0, 0.0, 15.77], [0.0, 4.43, 15.77], [0.0, 6.65, 17.49], [0.0, 2.22, 17.49], [2.22, 2.22, 18.96], [2.22, 6.65, 18.96], [2.22, 4.43, 20.42], [-2.22, 4.43, 20.42], [0.0, 0.0, 22.15], [0.0, 4.43, 22.15], [0.0, 6.65, 23.88], [0.0, 2.22, 23.88], [2.22, 2.22, 25.34], [2.22, 6.65, 25.34], [2.24, 4.43, 26.8], [-2.25, 4.43, 26.76], [0.03, 8.82, 28.59], [-0.04, 4.5, 28.46], [-0.13, 6.6, 30.34], [0.18, 2.29, 30.15], [2.28, 6.18, 30.99], [0.77, 4.54, 42.8], [-2.6, 3.48, 42.8], [-0.23, 6.72, 42.04], [-0.42, 2.48, 42.04], [2.92, 4.58, 41.81], [-2.56, 5.63, 41.82], [-0.79, 2.99, 39.68], [0.27, 6.35, 39.68], [-1.97, 5.25, 39.3], [2.54, 5.18, 39.3], [1.33, 3.01, 38.68], [0.3, 8.47, 38.69], [2.1, 5.83, 36.85], [-1.31, 4.84, 36.8], [-3.49, 3.62, 36.26], [0.92, 3.69, 36.22], [-0.22, 1.44, 35.84], [-1.29, 6.91, 35.71], [0.45, 4.27, 33.77], [-2.87, 3.22, 33.83], [-0.76, 6.43, 33.26], [-0.61, 2.01, 33.47], [2.58, 4.39, 32.72], [-2.9, 5.29, 32.71]], "relaxed_positions_A": [[2.22, 2.22, 7.6], [2.22, 4.67, 7.6], [-2.21, 4.21, 7.6], [-4.42, 4.43, 9.38], [0.01, 4.43, 9.39], [-0.01, 6.64, 11.13], [0.01, 2.21, 11.13], [2.22, 2.22, 12.58], [2.22, 6.65, 12.58], [2.22, 4.43, 14.04], [-2.22, 4.43, 14.04], [0.0, 0.0, 15.77], [0.0, 4.43, 15.77], [0.0, 6.65, 17.49], [0.0, 2.22, 17.49], [2.22, 2.22, 18.96], [2.22, 6.65, 18.96], [2.22, 4.43, 20.42], [-2.22, 4.43, 20.42], [0.0, 0.0, 22.15], [0.0, 4.43, 22.15], [0.0, 6.65, 23.88], [0.0, 2.22, 23.88], [2.22, 2.22, 25.34], [2.22, 6.65, 25.34], [2.24, 4.44, 26.82], [-2.27, 4.43, 26.78], [0.02, 8.85, 28.61], [-0.06, 4.52, 28.44], [-0.12, 6.61, 30.35], [0.19, 2.33, 30.17], [2.29, 6.19, 30.97], [0.78, 4.55, 42.79], [-2.59, 3.49, 42.79], [-0.22, 6.73, 42.03], [-0.41, 2.49, 42.03], [2.94, 4.59, 41.8], [-2.55, 5.64, 41.8], [-0.77, 3.0, 39.67], [0.29, 6.36, 39.67], [-1.96, 5.26, 39.29], [2.55, 5.19, 39.29], [1.35, 3.02, 38.67], [0.31, 8.49, 38.68], [2.13, 5.82, 36.85], [-1.32, 4.85, 36.79], [-3.49, 3.62, 36.25], [0.93, 3.68, 36.2], [-0.21, 1.45, 35.81], [-1.25, 6.9, 35.68], [0.46, 4.26, 33.76], [-2.85, 3.18, 33.85], [-0.73, 6.42, 33.2], [-0.61, 1.97, 33.41], [2.59, 4.35, 32.71], [-2.87, 5.25, 32.72]], "largest_force_eV_per_A": 0.01}, "notes_on_the_results": {"known_limit": "Against measurements of liquid metals on crystals with a gap, this method's works of separation did worse than predicting no change. They are those of ideal, clean faces, and can be many times the measured ones, above all on diamond, SiC and nitrides. ", "warnings": ["CdZnTe₂'s bare levels, and so the dipole, are those of its partly filled plane, and may be far from a real surface's. So may the line-up, where the crystals hardly bond.", "Alone, the slab of CdZnTe₂ has rearranged, moving an atom of Zn by 1.4 Å. Its bare levels are that slab's, and the work is measured against it."]}, "run_times": ["structure search with the learned potential PET-MAD and D3 (56 atoms): 114 s on 16 vCPUs (AMD EPYC).", "r²SCAN+rVV10 potentials and edges of a bulk crystal in our DFT code (4 atoms): 5 s on 16 vCPUs (AMD EPYC).", "HSE06 band edges of a bulk crystal in our DFT code (4 atoms): 8 s on 16 vCPUs (AMD EPYC).", "r²SCAN+rVV10 relaxation of a slab in our DFT code, 3 runs (24 to 56 atoms): 34 to 171 s each on 16 vCPUs (AMD EPYC, Intel Xeon).", "r²SCAN+rVV10 single point of a slab in our DFT code, 3 runs (24 to 56 atoms): 36 to 129 s each on 16 vCPUs (AMD EPYC)."]}